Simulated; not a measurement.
{"formula": "CsLa(NH2)4", "space_group": "Cc", "property": "band gap", "method": {"name": "HSE06, without phonons or spin–orbit coupling, but for the values that name the coupling", "program": "dft", "known_error": "In our tests on 150 semiconductors to which it gave 1 to 4 eV, HSE06 missed the measured gap by 0.3 eV on average, and was up to about 1 eV too narrow in ionic ones."}, "notes": ["Coordinates of k are in the reciprocal axes of the conventional cell."], "structure": {"cell": {"a": 7.368, "b": 18.377, "c": 6.04, "beta": 112.4}, "sites": [["Cs", "4a", 0, 0.1889, 0], ["La", "4a", -0.014, 0.4288, 0.9968], ["N", "4a", 0.1839, 0.4572, 0.4355], ["N", "4a", 0.2231, 0.3414, 0.9326], ["N", "4a", 0.2814, 0.041, 0.0626], ["N", "4a", 0.278, 0.1649, 0.5843], ["H", "4a", 0.1372, 0.1798, 0.5526], ["H", "4a", 0.1489, 0.0159, 1.0199], ["H", "4a", 0.2124, 0.303, 0.8065], ["H", "4a", 0.1856, 0.4247, 0.5737], ["H", "4a", 0.2694, 0.0698, 0.9128], ["H", "4a", 0.3236, 0.4766, 0.4867], ["H", "4a", 0.353, 0.1801, 0.7587], ["H", "4a", 0.3484, 0.369, 0.9502]], "relaxed_in": "r²SCAN", "starting_structure": "a guess, made by putting other elements into another crystal's structure, and relaxing or resizing it with learned potentials"}, "values": {"band_gap_eV": 3.97, "gap_type": "indirect", "valence_top_at": "zone-boundary point k = (0, 1, 0)", "conduction_bottom_at": "Γ", "least_direct_gap_eV": 4.1, "least_direct_gap_at": "Γ", "band_gap_with_spin_orbit_eV": 3.96}, "ground_state": {"method": "r²SCAN", "program": "dft", "energy_above_hull_meV_per_atom": 0, "band_gap_eV": 3.1, "magnetic_order": "none"}, "notes_on_the_results": {"notes": ["The gap with spin–orbit coupling is HSE06's, less the 0.01 eV that the coupling takes from the gap in r²SCAN on this structure."]}, "run_times": {"this_property": ["HSE06 single point with band energies (28 atoms, 15 k-points, bands at 6 k-points): 24 s on 16 vCPUs (AMD EPYC).", "r²SCAN+SOC single point with band energies (28 atoms, 24 k-points, with a search for the band edges over many further k-points): 65 s on 16 vCPUs (AMD EPYC).", "Together these used 24 vCPU-minutes.", "Of these, the runs added for a study of the band edges with spin–orbit coupling (methods run: r²SCAN+SOC) used 17 vCPU-minutes.", "A calculation may also rest on runs that weren't added for it."]}}